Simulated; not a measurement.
{"formula": "CsHgAsO4", "space_group": "P-1", "property": "Bader charges", "method": {"name": "r²SCAN, with Bader's analysis of the density", "program": "our DFT code", "known_error": "In our tests on over 100 crystals, our DFT code's and VASP's mean charges of an element differed by 0.01 e in the median, and by about 0.3 e at most, in perchlorates, where our DFT code's match a calculation with all the electrons."}, "notes": ["Sites are numbered by element in the order of the structure's list, and are given only where an element's atoms differ by 0.05 e or more.", "A Bader charge is not an oxidation state: in a salt it's usually smaller, and in an alloy it also counts how the atoms share the space.", "Our own script averages the atoms' charges, and gives any maximum of the density on a bond between two like atoms of a non-metal or metalloid to those atoms.", "The values leave out spin–orbit coupling.", "The remaining notes are on the crystal's structure and ground state.", "The gap in r²SCAN is typically 20 to 30% too narrow, by our tests."], "structure": {"cell": {"a": 5.826, "b": 6.299, "c": 7.86, "alpha": 85.96, "beta": 73.93, "gamma": 86.19}, "sites": [["Cs", "2i", 0.1992, 0.25, 0.0689], ["Hg", "2i", 0.2664, 0.2052, 0.5474], ["As", "2i", 0.2754, 0.7075, 0.3288], ["O", "2i", 0.0541, 0.7323, 0.5256], ["O", "2i", 0.1539, 0.765, 0.1611], ["O", "2i", 0.4358, 0.4761, 0.3154], ["O", "2i", 0.4717, 0.906, 0.3271]], "relaxed_in": "r²SCAN", "starting_structure": "a guess, made by putting other elements into another crystal's structure, and relaxing or resizing it with learned potentials"}, "values": {"mean_charges_e": {"Cs": 0.9, "Hg": 1.08, "As": 2.74, "O": -1.18}, "charges_of_unlike_sites_e": {"O1": -1.13, "O2": -1.26, "O3": -1.2, "O4": -1.13}, "mean_basin_volumes_Å3": {"Cs": 37.0, "Hg": 21.7, "As": 7.9, "O": 17.0}}, "ground_state": {"method": "r²SCAN", "program": "our DFT code", "energy_above_hull_meV_per_atom": 0, "magnetic_order": "none"}, "notes_on_the_results": {"notes": ["The basins leave out 2% of the cell, where the density is under 0.001 electrons per bohr³."]}, "run_times": {"this_property": ["Our DFT code, r²SCAN single point with Bader charges (14 atoms, 144 k-points): 12 s on 16 vCPUs (Intel Xeon)."]}}